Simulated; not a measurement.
{"series": "Adsorption of compounds of Zr on fluorinated bixbyite In₂O₃(111), with 3.4 bridging F per nm²", "what_changes": "the ligands", "about": "These values are gathered from the members' own records, and the series may have further members that aren't given here. A pair of members is compared in the methods that have both. The methods disagree on it if two put it in opposite orders, each by more than any stated margin, and it's otherwise too close to tell if one is within that margin. Signs are counted likewise. A percentage is null where the mean size is within the margin. Agreement between methods doesn't show that they're right.", "quantities": [{"quantity": "adsorption energy, in eV", "methods_and_checks": ["Plane-wave PAW DFT, with one adsorbate in a periodic slab's cell. A learned potential proposed the poses, r²SCAN+rVV10 relaxed the best, and the other functionals took its lowest structure, which they relaxed again on metals and left as it was elsewhere, so another form may be lower in them. Each value is for the lowest structure found in which the adsorbate stays whole, counted from the clean slab and the free adsorbate, and is negative for binding. A member that reacted in every start, or in effect in its lowest structure, is missing. Reactions weren't searched for and no barrier was calculated, so a member with no remark on a lower product may be only metastable too. Members can also differ in their cell, as each one's coverage shows, and unlike surfaces in their slab's thickness and in how fully they're ended."], "members": [{"member": "ZrCl4", "note": "0.6 per nm²; Zr bonded to the surface's F at 2.00 Å, with 1 In–O and 1 In–F bonds of the slab opened; its class is unchecked against measurements", "r²SCAN+rVV10": -2.71, "rev-vdW-DF2": -2.1, "RPBE-D3": -1.76, "HSE06-D3": -2.88, "ωB97M-V": -2.87}, {"member": "Zr(NMe2)4", "note": "0.6 per nm²; Zr bonded to the surface's F at 2.10 Å, with 1 In–F bond of the slab opened; its class is unchecked against measurements", "r²SCAN+rVV10": -3.17, "rev-vdW-DF2": -2.5, "RPBE-D3": -2.36, "HSE06-D3": -3.14, "ωB97M-V": -3.3}, {"member": "ZrCp(NMe2)3", "note": "0.6 per nm²; Zr bonded to the surface's F at 2.13 Å, with 1 In–F bond of the slab opened; its class is unchecked against measurements", "r²SCAN+rVV10": -2.76, "rev-vdW-DF2": -2.1, "RPBE-D3": -1.95, "HSE06-D3": -2.72, "ωB97M-V": -2.89}, {"member": "Zr(NEtMe)4", "note": "0.6 per nm²; Zr bonded to the surface's F at 2.08 Å, with 1 In–F bond of the slab opened; its class is unchecked against measurements", "r²SCAN+rVV10": -3.0, "rev-vdW-DF2": -2.34, "RPBE-D3": -2.22, "HSE06-D3": -3.03, "ωB97M-V": -3.13}], "agreement": {"margin": 0.05, "all methods": {"on_each_member's_sign": {"agree": 4, "disagree": 0}, "on_each_pair's_order": {"agree": 5, "disagree": 1}}, "rev-vdW-DF2 against r²SCAN+rVV10": {"on_each_member's_sign": {"agree": 4, "disagree": 0}, "on_each_pair's_order": {"agree": 5, "disagree": 0, "too_close_to_tell": 1}, "mean_difference": 0.65, "mean_absolute_difference_as_percent_of_the_mean_size": 22.3, "mean_absolute_difference_in_changes_between_members_as_percent_of_their_mean_size": 11.1}, "RPBE-D3 against r²SCAN+rVV10": {"on_each_member's_sign": {"agree": 4, "disagree": 0}, "on_each_pair's_order": {"agree": 5, "disagree": 0, "too_close_to_tell": 1}, "mean_difference": 0.837, "mean_absolute_difference_as_percent_of_the_mean_size": 28.8, "mean_absolute_difference_in_changes_between_members_as_percent_of_their_mean_size": 31.5}, "HSE06-D3 against r²SCAN+rVV10": {"on_each_member's_sign": {"agree": 4, "disagree": 0}, "on_each_pair's_order": {"agree": 5, "disagree": 0, "too_close_to_tell": 1}, "mean_difference": -0.0325, "mean_absolute_difference_as_percent_of_the_mean_size": 2.3, "mean_absolute_difference_in_changes_between_members_as_percent_of_their_mean_size": 42.6}, "ωB97M-V against r²SCAN+rVV10": {"on_each_member's_sign": {"agree": 4, "disagree": 0}, "on_each_pair's_order": {"agree": 5, "disagree": 0, "too_close_to_tell": 1}, "mean_difference": -0.138, "mean_absolute_difference_as_percent_of_the_mean_size": 4.7, "mean_absolute_difference_in_changes_between_members_as_percent_of_their_mean_size": 5.6}}}]}